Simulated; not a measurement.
{"property": "local vibrational modes of a defect", "host": "monoclinic ZrO₂", "formula": "ZrO2", "defect": "Ge on a site of Zr paired with an interstitial O", "symbol": "Ge_Zr–O_i", "charge": "+1", "space_group_of_the_host": "P2_1/c", "series": ["Local modes of an interstitial O paired with another defect, in monoclinic ZrO₂", "Local modes of Ge_Zr–O_i in monoclinic ZrO₂, by charge", "Local modes of Ge_Zr–O_i(+1) across hosts"], "method": "Every value is calculated by DFT, and not measured, in the plane-wave PAW program VASP 6.6.1, and is in the meta-GGA r²SCAN unless it's under another method's name. The cell has 72 sites, on the lattice of r²SCAN in our DFT code, with one mean-value k-point, a cutoff of 500 eV and the PAW files Ge_d, O_GW_new and Zr_sv_GW. Its charge has a uniform background, and its forces no correction for that. Each run began with a rough one in PBEsol, from neutral atoms, whose mismatch in charge can set off a BRMIX warning there. The form and spin that it starts from were the lowest at this charge in HSE06, in a search of many sites, shapes and spins in our DFT code, on an earlier build, in which this charge is stable for some Fermi levels. That leaves out states whose carrier spreads into the host's bands. Such a search misses a lower form in about 4% of cases. r²SCAN relaxed that start, and moved the light atom (O#1) by ±0.02 Å along three axes. The other force constants began as the perfect supercell's in r²SCAN, with guessed springs for new bonds. Those that a local mode needs were then calculated, by further moves along it, until at least 95% of it lay along calculated moves. That analysis is by our own code. To compare methods, the screened hybrid HSE06 and the GGAs PBEsol and RPBE were each set to relax the defect in that cell, and to move it there along the highest of those modes, up to three (only the highest of a degenerate set), allowing for a small change in their shape. All keep that one lattice. Each method's own would change its values. There is no dispersion term, spin–orbit coupling, temperature or zero-point expansion of the lattice.", "lab_check": "For modes of heavier atoms, r²SCAN passed a check against 45 measured lines in semiconductors, with none in an oxide. It found no mode for one. Its harmonic values of the rest were 2.0% off on average and 9% at worst, and its changes between defects in one host were 8% off, with the right sign in 269 of the 270 that were over 3%. HSE06 was about 2% off, and PBEsol and RPBE 3 to 4% too low. Over both H and heavier atoms, 45 isotope shifts were 4.6% off. Most of the measured lines were read in abstracts, reviews and tables, and no mode in a gap of the host's bands was among them.", "known_error": "In 95 defects in oxides, nitrides and other crystals with wide gaps, a cell of about twice this size changed local modes by 0.5% on average and 2.6% at most, but for one that relaxed otherwise. A 2×2×2 k-mesh changed those of about 120 defects by 0.2% on average and 3% at most. Harder PAW files at 950 eV changed 115 defects' modes by 0.5% on average and 7% at most. Moving every atom changed three defects' by at most 0.2%. A mode near a band's edge can count as local in one cell and not in another, and one can be missed if it's weakly localised, above all in a gap, or if it lies mostly on a displaced neighbour. Under 1,000 cm⁻¹ HSE06's values, which come from its forces, are now and then rough. ", "definitions": "A local mode here lies outside the perfect crystal's phonon bands (over 1% above their top, or in a gap and 2.5% clear of them), and has at least 30% of its kinetic energy on the light atoms and their neighbours. The defect's other atoms may have modes of their own, which are given apart, and only where they were calculated and lie over 2% above the bands. The point group is that of the atoms within about 3 Å of the defect, to 0.05 Å. Modes that it makes degenerate are given as one, at their mean, since the cell's shape and its k-points can split them, and can lower the point group too. Wavenumbers are harmonic unless they're called anharmonic, and are for each element's commonest isotope. Whether a mode shows in infrared absorption or Raman scattering isn't calculated. A light atom's force constants and own wavenumbers are with every other atom held, along its three principal axes, and aren't lines of a spectrum. Its quartiles are those of the wavenumbers among which its kinetic energy along that axis is shared once all atoms move. Inside the host's bands these are rough, since they rest mostly on the perfect crystal's force constants, and are no sharp lines. A small v is a vacancy.", "notes": ["HSE06 has no values, as by our test it relaxed to another structure, or put the unpaired electrons elsewhere."], "structure_in_r²SCAN": {"shape": "One O lies between the sites, with 1 O at 1.34 Å and 2 Zr at 2.21 to 2.79 Å. One Ge lies 0.56 Å from a 7-fold site of Zr, with 6 O at 1.85 to 1.98 Å. Those two atoms are 2.70 Å apart. Of the host's other atoms, these have drawn apart: Zr–O from 2.07 to 2.76 Å.", "point_group": "C1", "atoms_Å": {"O#1": "0.000 0.000 0.000", "O#2": "-0.058 -1.103 -0.760", "Zr#3": "2.070 0.627 -0.472", "Zr#4": "-1.366 0.057 2.427", "Ge#5": "-1.047 -2.469 0.275"}, "largest_force_left_eV/Å": 0.007}, "electrons_in_r²SCAN": {"net_spin_μB": 1, "moments_in_the_atoms'_spheres_μB": {"O#1": 0.38, "O#2": 0.37}, "least_gap_within_one_spin_at_the_k_point_eV": 1.12, "energies_of_other_net_spins_above_it_unrelaxed_eV": {"3 μB": 4.34}}, "top_of_the_host's_phonon_bands_in_r²SCAN": "806 cm⁻¹, from the force constants of a perfect cell of 144 sites. Those lack the long-range field of the longest longitudinal optical waves, which may lie higher, or in a gap. Without that field a gap among the optical bands can also close, and a mode in it then isn't listed.", "local_modes": [{"r²SCAN_wavenumber_cm⁻¹": 1097, "degeneracy": 1, "lies": "36% above the host's phonon bands", "motion": "It mainly stretches O#2–O#1.", "shares_of_its_kinetic_energy": {"O#1": 0.51, "O#2": 0.48}, "moves_for_a_longest_of_1": {"O#1": "0.06 0.83 0.56", "O#2": "-0.05 -0.81 -0.53"}, "changes_of_bonds_with_those_moves": {"O#1–O#2": 1.97, "O#1–Zr#3": -0.16, "O#1–Zr#4": -0.47}, "isotopes_in_r²SCAN": [{"change": "¹⁸O in place of ¹⁶O at O#1", "wavenumber_cm⁻¹": 1066, "shift_cm⁻¹": -31.6}, {"change": "¹⁸O in place of ¹⁶O at O#2", "wavenumber_cm⁻¹": 1068, "shift_cm⁻¹": -29.8}], "by_method_cm⁻¹": {"r²SCAN": 1097, "PBEsol": 1059, "RPBE": 1031}, "methods'_range_as_%_of_their_mean": 6.2}], "light_atoms_in_r²SCAN": [{"atom": "O#1", "neighbours_Å": {"O#2": 1.34, "Zr#3": 2.214, "Zr#4": 2.785}, "principal_axes": [{"axis": "0.10 0.86 0.50", "force_constant_eV/Å²": 38.1, "own_wavenumber_cm⁻¹": 804, "quartiles_cm⁻¹": [210, 1100, 1100]}, {"axis": "0.85 0.19 -0.50", "force_constant_eV/Å²": 10.8, "own_wavenumber_cm⁻¹": 429, "quartiles_cm⁻¹": [360, 440, 500]}, {"axis": "-0.52 0.47 -0.71", "force_constant_eV/Å²": 3.55, "own_wavenumber_cm⁻¹": 246, "quartiles_cm⁻¹": [150, 230, 300]}]}], "bonds_by_method_Å": {"O#1–O#2": {"r²SCAN": 1.34, "PBEsol": 1.348, "RPBE": 1.361}}, "host_crystal": {"primitive_cell_Å": ["5.1534 0.0000 -0.0098", "0.0000 5.2249 0.0000", "-0.8617 0.0000 5.2606"], "supercell_matrices": {"72 sites": [[-1, 1, 1], [-1, -1, 1], [1, 0, 2]]}}, "run_times": ["r²SCAN relaxation, force constants and local modes, in VASP, in the small cell (73 atoms): 3,956 s on 16 vCPUs (Intel Xeon).", "HSE06 relaxation and displacements, in VASP, in the small cell (73 atoms): 7,110 s on 32 vCPUs (Intel Xeon).", "PBEsol relaxation and displacements, in VASP, in the small cell (73 atoms): 1,373 s on 16 vCPUs (AMD EPYC).", "RPBE relaxation and displacements, in VASP, in the small cell (73 atoms): 1,482 s on 16 vCPUs (Intel Xeon).", "r²SCAN single point at another spin, in VASP, in the small cell (73 atoms): 167 s on 16 vCPUs (Intel Xeon)."]}